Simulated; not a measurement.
{"formula": "RaSrSiS4", "space_group": "P2_1/m", "property": "Bader charges", "method": {"name": "r²SCAN+rVV10, with Bader's analysis of the density", "program": "our DFT code", "known_error": "In our tests on over 100 crystals, our DFT code's and VASP's mean charges of an element differed by 0.01 e in the median, and by about 0.3 e at most, in perchlorates, where our DFT code's match a calculation with all the electrons."}, "notes": ["A Bader charge is not an oxidation state: in a salt it's usually smaller, and in an alloy it also counts how the atoms share the space.", "Our own script averages the atoms' charges, and gives any maximum of the density on a bond between two like atoms of a non-metal or metalloid to those atoms.", "The values leave out spin–orbit coupling.", "The remaining notes are on the crystal's structure and ground state.", "Nearly all the compounds of Ra from which the hull is built are copies of like elements' compounds, so a missing competing phase is likelier than usual.", "The gap in r²SCAN+rVV10 is typically 20 to 30% too narrow, by our tests."], "values": {"mean_charges_e": {"Ra": 1.57, "Sr": 1.56, "Si": 2.71, "S": -1.46}, "mean_basin_volumes_Å3": {"Ra": 30.9, "Sr": 18.7, "Si": 5.4, "S": 32.0}}, "structure": {"cell": {"a": 6.489, "b": 6.751, "c": 8.856, "beta": 109.45}, "sites": [["Ra", "2e", 0.2031, 0.25, 0.4181], ["Sr", "2e", 0.2856, 0.25, 0.9578], ["Si", "2e", 0.7014, 0.25, 0.7999], ["S", "2e", 0.8747, 0.25, 0.0489], ["S", "2e", 0.9043, 0.25, 0.6544], ["S", "4f", 0.4921, 0.5001, 0.7466]], "relaxed_in": "r²SCAN+rVV10", "starting_structure": "a guess, made by putting other elements into another crystal's structure, with its cell estimated from like compounds, by learned potentials and a fit to DFT's volumes"}, "ground_state": {"method": "r²SCAN+rVV10", "program": "our DFT code", "energy_above_hull_meV_per_atom": 0, "magnetic_order": "none"}, "run_times": {"this_property": ["Our DFT code, r²SCAN+rVV10 single point with Bader charges (14 atoms, 120 k-points): 23 s on 16 vCPUs (Intel Xeon)."]}}